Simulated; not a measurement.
{"series": "Adsorption of ethyl compounds, EtX, on Si₀.₅Ge₀.₅(100)-(2×1), with one Cl on each dimer atom", "what_changes": "the head group X", "about": "These values are gathered from the members' own records, and the series may have further members that aren't given here. A pair of members is compared in the methods that have both. The methods disagree on it if two put it in opposite orders, each by more than any stated margin, and it's otherwise too close to tell if one is within that margin. Signs are counted likewise. A percentage is null where the mean size is within the margin. Agreement between methods doesn't show that they're right.", "quantities": [{"quantity": "adsorption energy, in eV", "methods_and_checks": ["Plane-wave PAW DFT, with one adsorbate in a periodic slab's cell. A learned potential proposed the poses, r²SCAN+rVV10 relaxed the best, and the other functionals took its lowest structure, which they relaxed again on metals and left as it was elsewhere, so another form may be lower in them. Each value is for the lowest structure found in which the adsorbate stays whole, counted from the clean slab and the free adsorbate, and is negative for binding. A member that reacted in every start, or in effect in its lowest structure, is missing. Reactions weren't searched for and no barrier was calculated, so a member with no remark on a lower product may be only metastable too. Members can also differ in their cell, as each one's coverage shows, and unlike surfaces in their slab's thickness and in how fully they're ended."], "members": [{"member": "C2H6", "note": "0.8 per nm²; no bond to the surface; its class is unchecked against measurements", "r²SCAN+rVV10": -0.16, "rev-vdW-DF2": -0.15, "RPBE-D3": -0.16, "HSE06-D3": -0.18, "ωB97M-V": -0.18}, {"member": "EtOH", "note": "0.8 per nm²; hydrogen-bonded; its class is unchecked against measurements", "r²SCAN+rVV10": -0.38, "rev-vdW-DF2": -0.32, "RPBE-D3": -0.24, "HSE06-D3": -0.31, "ωB97M-V": -0.44}, {"member": "EtSH", "note": "0.8 per nm²; no bond to the surface; its class is unchecked against measurements", "r²SCAN+rVV10": -0.25, "rev-vdW-DF2": -0.22, "RPBE-D3": -0.23, "HSE06-D3": -0.27, "ωB97M-V": -0.27}], "agreement": {"margin": 0.05, "all methods": {"on_each_member's_sign": {"agree": 3, "disagree": 0}, "on_each_pair's_order": {"agree": 2, "disagree": 0, "too_close_to_tell": 1}}, "rev-vdW-DF2 against r²SCAN+rVV10": {"on_each_member's_sign": {"agree": 3, "disagree": 0}, "on_each_pair's_order": {"agree": 3, "disagree": 0}, "mean_difference": 0.0333, "mean_absolute_difference_as_percent_of_the_mean_size": 12.7, "mean_absolute_difference_in_changes_between_members_as_percent_of_their_mean_size": 22.7}, "RPBE-D3 against r²SCAN+rVV10": {"on_each_member's_sign": {"agree": 3, "disagree": 0}, "on_each_pair's_order": {"agree": 2, "disagree": 0, "too_close_to_tell": 1}, "mean_difference": 0.0533, "mean_absolute_difference_as_percent_of_the_mean_size": 20.3, "mean_absolute_difference_in_changes_between_members_as_percent_of_their_mean_size": 63.6}, "HSE06-D3 against r²SCAN+rVV10": {"on_each_member's_sign": {"agree": 3, "disagree": 0}, "on_each_pair's_order": {"agree": 2, "disagree": 0, "too_close_to_tell": 1}, "mean_difference": 0.01, "mean_absolute_difference_as_percent_of_the_mean_size": 13.9, "mean_absolute_difference_in_changes_between_members_as_percent_of_their_mean_size": 40.9}, "ωB97M-V against r²SCAN+rVV10": {"on_each_member's_sign": {"agree": 3, "disagree": 0}, "on_each_pair's_order": {"agree": 3, "disagree": 0}, "mean_difference": -0.0333, "mean_absolute_difference_as_percent_of_the_mean_size": 12.7, "mean_absolute_difference_in_changes_between_members_as_percent_of_their_mean_size": 18.2}}}]}